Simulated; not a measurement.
{"material": "R-3m B(01-12) on Fm-3m CaO(100)", "family": "junctions of semiconductors and insulators", "design": {"substrate": "CaO", "film": "B", "fit": 1}, "method": "One abrupt interface between two stoichiometric slabs in vacuum, at 0 K, with the film strained to the substrate. Indices are on the axes of each space group's standard setting. Each crystal was relaxed beforehand in r²SCAN+rVV10 in VASP. The learned potential PET-MAD ranked its faces and endings, and with D3 chose the arrangement, and but for magnetic metals and some other magnets set the film's thinning and inner displacements and each slab's far face, which DFT holds as they are. r²SCAN+rVV10 in our DFT code (PAW, 480 eV, dipole correction) relaxed up to 6 Å on each side of the interface, and the same atoms of each slab alone, for up to three pairs of endings. The values are those of the pair with the highest work of separation less the cost of its two cuts, which is the potential's less what the bare slabs gain in DFT. Band edges are those of the unstrained bulk crystals in HSE06, plus any spin–orbit shift from r²SCAN in VASP, lined up by the atoms' potentials in each slab's middle, and followed to the interface along any field there.", "check_against_measurements": {"summary": "The valence offsets were compared with published measurements on 103 pairs, whatever face was measured, and the conduction offsets on 40, many of them derived from measured gaps. They were 0.91 and 0.93 eV off (root mean square). Half of the valence offsets were within 0.38 eV, but 19 missed by over 1 eV, and the worst by 3.9 eV. Sorted afterwards, those with a face that is said to be made neutral by a partly filled plane, or with a warning of a field, did no better than predicting no change, and those with a gap of over 6 eV were about 1.2 eV off. The work and the dipole are unchecked. About a fifth of the library was added after this comparison: most of its magnets, ordered alloys and semimetals, every crystal of over 24 atoms, and those with Pr, Nd or a noble gas.", "properties": {"valence offset": {"bar": "missed, with a mean error in a change of 0.92 eV, against a bar of 0.35 and 1.76 for predicting no change", "least_change_taken_as_resolved": "0.95 eV"}, "conduction offset": {"bar": "missed, with a mean error in a change of 0.70 eV, against a bar of 0.35 and 1.42 for predicting no change", "least_change_taken_as_resolved": "0.95 eV"}}}, "known_limit": "Our DFT code often warns that a k-mesh, which is shifted off Γ, lacks the crystal's symmetry. For 107 bulk crystals with that warning, the HSE06 gaps were within 0.1 eV of VASP's. Its effect on the slabs is untested.", "warnings": ["Nothing tests how far the two crystals would react in time, or whether this interface could be grown. Other faces, endings or oxygen contents can give very different values."], "substrate": {"formula": "CaO", "space_group": "Fm-3m", "lattice_lengths_A": [4.793, 4.793, 4.793], "face": "(100)", "cells_in_the_ending": 1, "outer_planes_before_relaxing": "CaO, CaO at 2.4 Å", "on_the_relaxed_bare_face": "each element's outermost atom lies at a depth of 0.0 Å for Ca and 0.0 Å for O", "hse06_gap_eV": 5.31, "r2scan_rvv10_gap_without_spin_orbit_coupling_eV": 4.16, "spin_orbit_coupling_included": false, "bare_ionisation_energy_eV": 5.2, "bare_electron_affinity_eV": -0.12}, "film": {"formula": "B", "space_group": "R-3m", "lattice_lengths_A": [4.896, 4.896, 12.508], "face": "(01-12)", "cells_in_the_ending": 1, "outer_planes_before_relaxing": "B, B₂ at 0.4 Å, B₂ at 1.0 Å, B₂ at 1.6 Å", "note": "The lattice lengths are the unstrained crystal's, and the bare levels the strained film's.", "hse06_gap_eV": 2.05, "r2scan_rvv10_gap_without_spin_orbit_coupling_eV": 1.59, "spin_orbit_coupling_included": false, "bare_ionisation_energy_eV": 5.17, "bare_electron_affinity_eV": 3.12}, "fit": "1 cell of B(01-12) on 2 of CaO(100), with [01-1-1] along [001], in 23.0 Å² and 92 atoms; the film is strained by −2.1% and −4.9% in the plane and +1.3% along its normal", "values": {"valence_offset_eV": 3.53, "conduction_offset_eV": 0.28, "work_of_separation_J_per_m2": 1.83, "shortest_distance_across_A": 1.51, "interface_dipole_eV": 3.51, "alignment": "staggered (type II), with the lower conduction edge in CaO and the higher valence edge in B"}, "standard_errors": {}, "definitions": {"valence_offset_eV": "The film's valence edge less the substrate's.", "conduction_offset_eV": "The film's conduction edge less the substrate's.", "work_of_separation_J_per_m2": "The energy to part the interface into two relaxed slabs, with the film still strained.", "shortest_distance_across_A": "The shortest distance between an atom of the substrate and one of the film.", "interface_dipole_eV": "How far joining raises the film's levels against the substrate's, from where a common vacuum level puts them."}, "search": ["the learned potential PET-MAD, with D3's dispersion, relaxed 32 placings, and has a work of separation of 2.18 J/m² for this one", "CaO ends, before relaxing and in one cell of its face, in CaO, CaO at 2.4 Å", "B ends, before relaxing and in one cell of its face, in B, B₂ at 0.4 Å, B₂ at 1.0 Å, B₂ at 1.6 Å"], "other_endings": [], "bonding": "shortest distance across 1.51 Å (B–O, the film's atom first); contacts within 1.17 times their covalent radii and 0.7 Å of both atoms' shortest: B–O 4.4 per nm² at 1.51 Å, B–Ca 17.4 per nm² at 2.71–2.81 Å", "structure": {"cell_A": [[3.389, 3.389, 0.0], [-3.389, 3.389, 0.0], [0.0, 0.0, 50.4]], "symbols": "Ca O Ca O Ca O Ca O Ca O Ca O Ca O Ca O Ca O Ca O Ca O Ca O Ca O Ca O Ca O Ca O B B B B B B B B B B B B B B B B B B B B B B B B B B B B B B B B B B B B B B B B B B B B B B B B B B B B B B B B B B B B", "substrate_atoms": 32, "positions_from_the_learned_potential_A": [[-1.69, 5.08, 7.35], [-0.0, 6.78, 7.38], [0.0, 6.78, 9.71], [1.69, 1.69, 9.72], [1.69, 1.69, 12.1], [0.0, 0.0, 12.1], [0.0, 0.0, 14.5], [1.69, 1.69, 14.5], [1.69, 1.69, 16.9], [0.0, 0.0, 16.9], [-0.0, 0.0, 19.29], [1.69, 1.69, 19.29], [-1.69, 5.08, 21.68], [3.39, 3.39, 21.74], [-0.02, 6.76, 24.26], [-1.7, 5.07, 23.92], [1.7, 5.08, 7.35], [-0.0, 3.39, 7.38], [0.0, 3.39, 9.71], [1.69, 5.08, 9.72], [1.69, 5.08, 12.1], [0.0, 3.39, 12.1], [0.0, 3.39, 14.5], [1.69, 5.08, 14.5], [1.69, 5.08, 16.9], [0.0, 3.39, 16.9], [-0.0, 3.39, 19.29], [1.69, 5.08, 19.29], [-1.69, 1.7, 21.63], [0.01, 3.4, 21.69], [-0.01, 3.38, 23.99], [-1.61, 1.77, 24.34], [1.06, 4.45, 43.05], [-0.81, 1.44, 42.66], [-1.95, 2.58, 42.67], [2.06, 3.27, 42.13], [-0.11, 5.44, 42.13], [0.38, 3.77, 41.67], [-0.73, 2.66, 41.53], [-2.39, 3.05, 41.07], [-0.34, 1.0, 41.07], [0.34, 4.94, 40.44], [1.55, 3.73, 40.44], [-1.41, 1.99, 40.06], [0.96, 0.97, 39.62], [-0.78, 4.78, 39.23], [1.39, 2.61, 39.23], [-1.48, 3.28, 38.59], [-0.12, 1.92, 38.59], [0.27, 0.27, 38.15], [2.53, 2.54, 37.99], [0.89, 2.92, 37.55], [-0.47, 4.28, 37.55], [0.21, 1.43, 36.9], [-1.96, 3.61, 36.9], [1.87, 1.88, 36.52], [0.85, 4.23, 36.06], [-0.89, 1.29, 35.69], [-2.1, 2.5, 35.69], [1.82, 3.19, 35.03], [-0.21, 5.21, 35.03], [0.18, 3.57, 34.6], [-0.95, 2.44, 34.43], [-2.59, 2.83, 33.99], [-0.56, 0.8, 33.99], [0.12, 4.72, 33.34], [1.34, 3.51, 33.34], [-1.62, 1.78, 32.97], [-2.64, 4.14, 32.51], [-0.98, 4.59, 32.13], [1.19, 2.41, 32.13], [-1.67, 3.09, 31.48], [-0.3, 1.73, 31.48], [0.08, 0.09, 31.04], [2.35, 2.35, 30.88], [0.71, 2.73, 30.46], [-0.66, 4.1, 30.46], [0.01, 1.23, 29.79], [-2.16, 3.4, 29.79], [1.66, 1.66, 29.42], [0.64, 4.03, 29.02], [2.28, 4.47, 28.59], [1.08, 5.67, 28.59], [1.61, 2.96, 27.99], [-0.43, 5.0, 27.99], [-0.04, 3.35, 27.55], [-1.16, 2.23, 27.31], [0.55, 6.09, 26.93], [2.7, 3.94, 26.93], [0.01, 4.54, 26.41], [1.15, 3.4, 26.41], [1.56, 4.95, 25.78]], "relaxed_positions_A": [[-1.69, 5.08, 7.35], [-0.0, 6.78, 7.38], [0.0, 6.78, 9.71], [1.69, 1.69, 9.72], [1.69, 1.69, 12.1], [0.0, 0.0, 12.1], [0.0, 0.0, 14.5], [1.69, 1.69, 14.5], [1.69, 1.69, 16.9], [0.0, 0.0, 16.9], [0.0, 0.0, 19.29], [1.69, 1.69, 19.29], [-1.69, 5.08, 21.68], [3.39, 3.39, 21.7], [-0.01, 6.77, 24.36], [-1.7, 5.08, 23.89], [1.7, 5.08, 7.35], [-0.0, 3.39, 7.38], [0.0, 3.39, 9.71], [1.69, 5.08, 9.72], [1.69, 5.08, 12.1], [0.0, 3.39, 12.1], [0.0, 3.39, 14.5], [1.69, 5.08, 14.5], [1.69, 5.08, 16.9], [0.0, 3.39, 16.9], [0.0, 3.39, 19.29], [1.69, 5.08, 19.29], [-1.69, 1.7, 21.65], [0.01, 3.4, 21.66], [-0.01, 3.38, 24.01], [-1.61, 1.78, 24.44], [1.04, 4.42, 43.17], [-0.83, 1.41, 42.78], [-1.97, 2.56, 42.78], [2.03, 3.25, 42.24], [-0.14, 5.42, 42.24], [0.36, 3.74, 41.79], [-0.75, 2.63, 41.64], [-2.41, 3.03, 41.19], [-0.36, 0.97, 41.19], [0.32, 4.92, 40.55], [1.53, 3.71, 40.55], [-1.43, 1.96, 40.17], [0.94, 0.94, 39.73], [-0.8, 4.76, 39.35], [1.37, 2.59, 39.35], [-1.5, 3.26, 38.7], [-0.14, 1.89, 38.71], [0.25, 0.25, 38.27], [2.51, 2.51, 38.1], [0.87, 2.89, 37.67], [-0.49, 4.26, 37.66], [0.19, 1.4, 37.01], [-1.98, 3.58, 37.01], [1.85, 1.85, 36.64], [0.83, 4.21, 36.18], [-0.91, 1.27, 35.8], [-2.13, 2.48, 35.8], [1.8, 3.16, 35.15], [-0.23, 5.19, 35.15], [0.16, 3.55, 34.71], [-0.97, 2.42, 34.55], [-2.61, 2.8, 34.11], [-0.58, 0.78, 34.11], [0.1, 4.7, 33.46], [1.31, 3.49, 33.46], [-1.64, 1.76, 33.08], [-2.66, 4.11, 32.63], [-1.0, 4.56, 32.25], [1.17, 2.38, 32.25], [-1.69, 3.07, 31.59], [-0.32, 1.71, 31.6], [0.06, 0.06, 31.16], [2.33, 2.33, 30.99], [0.68, 2.71, 30.56], [-0.68, 4.07, 30.56], [0.01, 1.23, 29.89], [-2.17, 3.4, 29.89], [1.66, 1.66, 29.53], [0.63, 4.02, 29.09], [2.27, 4.46, 28.69], [1.07, 5.66, 28.69], [1.61, 2.97, 28.06], [-0.43, 5.0, 28.06], [-0.04, 3.35, 27.65], [-1.14, 2.25, 27.43], [0.56, 6.09, 27.02], [2.7, 3.95, 27.02], [0.02, 4.53, 26.45], [1.14, 3.41, 26.45], [1.58, 4.97, 25.92]], "largest_force_eV_per_A": 0.049}, "run_times": ["structure search with the learned potential PET-MAD and D3 (92 atoms): 129 s on 16 vCPUs (Intel Xeon).", "r²SCAN+rVV10 potentials and edges of a bulk crystal in our DFT code, 2 runs (2 to 12 atoms): 4 s each on 16 vCPUs (AMD EPYC).", "HSE06 band edges of a bulk crystal in our DFT code, 2 runs (2 to 12 atoms): 7 to 9 s each on 16 vCPUs (AMD EPYC, Intel Xeon).", "r²SCAN+rVV10 relaxation of a slab in our DFT code (92 atoms): 448 s on 16 vCPUs (AMD EPYC).", "r²SCAN+rVV10 single point of a slab in our DFT code, 3 runs (32 to 92 atoms): 15 to 98 s each on 16 vCPUs (AMD EPYC).", "r²SCAN+rVV10 relaxation of a slab in our DFT code, 2 runs (32 to 60 atoms): 28 to 76 s each on 16 vCPUs (AMD EPYC)."]}